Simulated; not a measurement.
{"material": "I222 Ag₂BaSnSe₄(010) on Fm-3m Mg₂Sn(111)", "family": "junctions of semiconductors and insulators", "design": {"substrate": "Mg2Sn", "film": "Ag2BaSnSe4", "fit": 1}, "method": "One abrupt interface between two stoichiometric slabs in vacuum, at 0 K, with the film strained to the substrate. Indices are on the axes of each space group's standard setting. Each crystal was relaxed beforehand in r²SCAN+rVV10 in VASP. The learned potential PET-MAD ranked its faces and endings, and with D3 chose the arrangement, and but for magnetic metals and some other magnets set the film's thinning and inner displacements and each slab's far face, which DFT holds as they are. r²SCAN+rVV10 in our DFT code (PAW, 480 eV, dipole correction) relaxed up to 6 Å on each side of the interface, and the same atoms of each slab alone, for up to three pairs of endings. The values are those of the pair with the highest work of separation less the cost of its two cuts, which is the potential's less what the bare slabs gain in DFT. Band edges are those of the unstrained bulk crystals in HSE06, plus any spin–orbit shift from r²SCAN in VASP, lined up by the atoms' potentials in each slab's middle, and followed to the interface along any field there.", "check_against_measurements": {"summary": "The valence offsets were compared with published measurements on 103 pairs, whatever face was measured, and the conduction offsets on 40, many of them derived from measured gaps. They were 0.91 and 0.93 eV off (root mean square). Half of the valence offsets were within 0.38 eV, but 19 missed by over 1 eV, and the worst by 3.9 eV. Sorted afterwards, those with a face that is said to be made neutral by a partly filled plane, or with a warning of a field, did no better than predicting no change, and those with a gap of over 6 eV were about 1.2 eV off. The work and the dipole are unchecked. About a fifth of the library was added after this comparison: most of its magnets, ordered alloys and semimetals, every crystal of over 24 atoms, and those with Pr, Nd or a noble gas.", "properties": {"valence offset": {"bar": "missed, with a mean error in a change of 0.92 eV, against a bar of 0.35 and 1.76 for predicting no change", "least_change_taken_as_resolved": "0.95 eV"}, "conduction offset": {"bar": "missed, with a mean error in a change of 0.70 eV, against a bar of 0.35 and 1.42 for predicting no change", "least_change_taken_as_resolved": "0.95 eV"}}}, "known_limit": "Our DFT code often warns that a k-mesh, which is shifted off Γ, lacks the crystal's symmetry. For 107 bulk crystals with that warning, the HSE06 gaps were within 0.1 eV of VASP's. Its effect on the slabs is untested.", "warnings": ["Nothing tests how far the two crystals would react in time, or whether this interface could be grown. Other faces, endings or oxygen contents can give very different values."], "caution": "Some of these results are doubtful; see the notes after them.", "substrate": {"formula": "Mg2Sn", "space_group": "Fm-3m", "lattice_lengths_A": [6.737, 6.737, 6.737], "face": "(111)", "cells_in_the_ending": 1, "outer_planes_before_relaxing": "Mg, Sn at 1.0 Å, Mg at 1.9 Å", "on_the_relaxed_bare_face": "each element's outermost atom lies at a depth of 0.0 Å for Mg and 0.6 Å for Sn", "hse06_gap_eV": 0.04, "r2scan_rvv10_gap_without_spin_orbit_coupling_eV": 0.2, "spin_orbit_coupling_included": true, "bare_ionisation_energy_eV": 3.22, "bare_electron_affinity_eV": 3.18}, "film": {"formula": "Ag2BaSnSe4", "space_group": "I222", "lattice_lengths_A": [7.139, 7.479, 8.349], "face": "(010)", "cells_in_the_ending": 1, "outer_planes_before_relaxing": "Se₂, Ag₂BaSn at 1.5 Å, Se₂ at 3.0 Å", "on_the_relaxed_bare_face": "each element's outermost atom lies at a depth of 0.0 Å for Se, 1.4 Å for Sn, 1.6 Å for Ag and 1.7 Å for Ba", "note": "The lattice lengths are the unstrained crystal's, and the bare levels the strained film's.", "hse06_gap_eV": 0.87, "r2scan_rvv10_gap_without_spin_orbit_coupling_eV": 0.39, "spin_orbit_coupling_included": true, "bare_ionisation_energy_eV": 5.07, "bare_electron_affinity_eV": 4.2}, "fit": "2 cells of Ag₂BaSnSe₄(010) on 6 of Mg₂Sn(111), with [001] along [1-21], in 117.9 Å² and 204 atoms; the film is strained by +0.1% and −1.2% in the plane and +0.7% along its normal", "values": {"valence_offset_eV": -0.94, "conduction_offset_eV": -0.1, "work_of_separation_J_per_m2": 0.42, "shortest_distance_across_A": 2.62, "interface_dipole_eV": 0.92, "alignment": "a broken gap (type III), with the lower conduction edge in Ag₂BaSnSe₄ and the higher valence edge in Mg₂Sn"}, "standard_errors": {"valence_offset_eV": 0.2, "conduction_offset_eV": 0.2, "interface_dipole_eV": 0.2}, "definitions": {"valence_offset_eV": "The film's valence edge less the substrate's.", "conduction_offset_eV": "The film's conduction edge less the substrate's.", "work_of_separation_J_per_m2": "The energy to part the interface into two relaxed slabs, with the film still strained.", "shortest_distance_across_A": "The shortest distance between an atom of the substrate and one of the film.", "interface_dipole_eV": "How far joining raises the film's levels against the substrate's, from where a common vacuum level puts them.", "standard_errors": "Rough allowances for tied endings, a field in a slab, charge in r²SCAN's bands or a semimetal's gap on the k-mesh. They aren't statistical, and leave out the method's own error."}, "search": ["the learned potential PET-MAD, with D3's dispersion, relaxed 32 placings, and has a work of separation of 0.49 J/m² for this one", "Mg₂Sn ends, before relaxing and in one cell of its face, in Mg, Sn at 1.0 Å, Mg at 1.9 Å", "Ag₂BaSnSe₄ ends, before relaxing and in one cell of its face, in Se₂, Ag₂BaSn at 1.5 Å, Se₂ at 3.0 Å", "Ag₂BaSnSe₄ is chiral, and the search may have laid it in either hand"], "other_endings": [], "bonding": "shortest distance across 2.62 Å (Se–Mg, the film's atom first); contacts within 1.17 times their covalent radii and 0.7 Å of both atoms' shortest: Se–Mg 3.4 per nm² at 2.62–2.72 Å", "structure": {"cell_A": [[0.0, 8.252, 0.0], [-14.292, 0.0, 0.0], [0.0, 0.0, 60.48]], "symbols": "Mg Sn Mg Mg Sn Mg Mg Sn Mg Mg Sn Mg Mg Sn Mg Mg Sn Mg Mg Sn Mg Mg Sn Mg Mg Sn Mg Mg Sn Mg Mg Sn Mg Mg Sn Mg Mg Sn Mg Mg Sn Mg Mg Sn Mg Mg Sn Mg Mg Sn Mg Mg Sn Mg Mg Sn Mg Mg Sn Mg Mg Sn Mg Mg Sn Mg Mg Sn Mg Mg Sn Mg Mg Sn Mg Mg Sn Mg Mg Sn Mg Mg Sn Mg Mg Sn Mg Mg Sn Mg Mg Sn Mg Mg Sn Mg Mg Sn Mg Mg Sn Mg Mg Sn Mg Mg Sn Mg Se Se Ag Ag Ba Sn Se Se Se Se Ag Ag Ba Sn Se Se Se Se Ag Ag Ba Sn Se Se Se Se Ag Ag Ba Sn Se Se Se Se Ag Ag Ba Sn Se Se Se Se Ag Ag Ba Sn Se Se Se Se Ag Ag Ba Sn Se Se Se Se Ag Ag Ba Sn Se Se Se Se Ag Ag Ba Sn Se Se Se Se Ag Ag Ba Sn Se Se Se Se Ag Ag Ba Sn Se Se Se Se Ag Ag Ba Sn Se Se", "substrate_atoms": 108, "positions_from_the_learned_potential_A": [[-9.53, 8.25, 7.45], [-7.15, 1.37, 8.1], [-9.53, 2.75, 9.19], [-7.14, 1.37, 11.08], [-9.53, 2.75, 12.08], [-9.53, 0.0, 13.05], [-9.53, 2.75, 15.0], [-9.53, 0.0, 15.97], [-7.15, 1.38, 16.94], [-9.53, 0.0, 18.89], [-7.15, 1.38, 19.86], [-9.53, 2.75, 20.83], [-7.15, 1.38, 22.78], [-9.53, 2.75, 23.75], [-9.52, 8.23, 24.77], [-9.55, 2.72, 26.63], [-9.51, 8.21, 27.69], [-7.15, 1.36, 28.39], [-11.91, 4.13, 7.45], [-9.53, 5.5, 8.1], [-11.91, 6.87, 9.19], [-9.53, 5.5, 11.08], [-11.91, 6.88, 12.08], [-11.91, 4.13, 13.05], [-11.91, 6.88, 15.0], [-11.91, 4.13, 15.97], [-9.53, 5.5, 16.94], [-11.91, 4.13, 18.89], [-9.53, 5.5, 19.86], [-11.91, 6.88, 20.83], [-9.53, 5.5, 22.78], [-11.91, 6.88, 23.75], [-11.91, 4.13, 24.74], [-11.95, 6.9, 26.71], [-11.9, 4.13, 27.59], [-9.53, 5.46, 28.33], [-4.76, 8.25, 7.45], [-2.38, 1.37, 8.1], [-4.76, 2.75, 9.19], [-2.38, 1.37, 11.08], [-4.76, 2.75, 12.08], [-4.76, 0.0, 13.05], [-4.76, 2.75, 15.0], [-4.76, 0.0, 15.97], [-2.38, 1.38, 16.94], [-4.76, 0.0, 18.89], [-2.38, 1.38, 19.86], [-4.76, 2.75, 20.83], [-2.38, 1.38, 22.78], [-4.76, 2.75, 23.75], [-4.76, 8.25, 24.81], [-4.71, 2.75, 26.7], [-4.76, 8.25, 27.75], [-2.39, 1.47, 28.66], [-7.14, 4.13, 7.45], [-4.76, 5.5, 8.1], [-7.14, 6.87, 9.19], [-4.76, 5.5, 11.08], [-7.15, 6.88, 12.08], [-7.15, 4.13, 13.05], [-7.15, 6.88, 15.0], [-7.15, 4.13, 15.97], [-4.76, 5.5, 16.94], [-7.15, 4.13, 18.89], [-4.76, 5.5, 19.86], [-7.15, 6.88, 20.83], [-4.76, 5.5, 22.78], [-7.15, 6.88, 23.75], [-7.15, 4.11, 24.74], [-7.1, 6.87, 26.67], [-7.17, 4.09, 27.63], [-4.78, 5.46, 28.57], [-14.29, 8.25, 7.45], [-11.91, 1.37, 8.1], [-14.29, 2.75, 9.19], [-11.91, 1.37, 11.08], [0.0, 2.75, 12.08], [0.0, 0.0, 13.05], [0.0, 2.75, 15.0], [0.0, 0.0, 15.97], [-11.91, 1.38, 16.94], [0.0, 0.0, 18.89], [-11.91, 1.38, 19.86], [0.0, 2.75, 20.83], [-11.91, 1.38, 22.78], [-0.0, 2.75, 23.75], [-0.0, 0.01, 24.84], [-0.01, 2.75, 26.72], [-14.27, 0.03, 27.83], [-11.84, 1.44, 28.61], [-2.38, 4.13, 7.45], [-0.0, 5.5, 8.1], [-2.38, 6.87, 9.19], [-14.29, 5.5, 11.08], [-2.38, 6.88, 12.08], [-2.38, 4.13, 13.05], [-2.38, 6.88, 15.0], [-2.38, 4.13, 15.97], [-0.0, 5.5, 16.94], [-2.38, 4.13, 18.89], [0.0, 5.5, 19.86], [-2.38, 6.88, 20.83], [0.0, 5.5, 22.78], [-2.38, 6.88, 23.75], [-2.37, 4.15, 24.8], [-2.34, 6.91, 26.76], [-2.36, 4.18, 27.7], [-14.23, 5.45, 28.68], [-2.34, 6.07, 53.03], [-6.68, 1.02, 53.02], [-4.67, 0.87, 51.47], [-4.34, 6.22, 51.47], [-0.94, 3.54, 51.36], [-0.94, 7.67, 51.65], [-6.54, 6.25, 50.15], [-2.48, 0.83, 50.14], [-5.99, 2.09, 49.18], [-3.03, 5.0, 49.17], [-0.93, 5.03, 47.72], [-0.94, 2.06, 47.72], [-4.51, 7.67, 47.71], [-4.51, 3.54, 47.72], [-3.04, 2.1, 46.24], [-5.98, 4.98, 46.23], [-2.41, 6.23, 45.44], [-6.61, 0.86, 45.43], [-4.51, 0.9, 43.95], [-4.51, 6.19, 43.96], [-0.94, 3.54, 43.95], [-0.94, 7.67, 43.96], [-6.61, 6.23, 42.47], [-2.41, 0.85, 42.47], [-5.98, 2.1, 41.67], [-3.04, 4.99, 41.67], [-0.93, 5.03, 40.19], [-0.94, 2.06, 40.19], [-4.51, 7.67, 40.19], [-4.51, 3.54, 40.19], [-3.04, 2.1, 38.71], [-5.98, 4.98, 38.71], [-2.41, 6.23, 37.91], [-6.61, 0.86, 37.9], [-4.44, 0.85, 36.56], [-4.59, 6.14, 36.51], [-0.94, 3.54, 36.53], [-0.94, 7.67, 36.45], [-6.66, 6.15, 34.92], [-2.41, 0.91, 35.0], [-6.25, 2.08, 33.62], [-3.09, 4.76, 34.14], [-7.81, 4.96, 32.3], [-8.45, 2.11, 32.34], [-4.44, 7.59, 33.01], [-4.41, 3.4, 32.4], [-2.86, 1.61, 31.24], [-5.58, 5.27, 31.07], [-9.49, 6.07, 53.03], [-13.82, 1.02, 53.02], [-11.81, 0.87, 51.47], [-11.49, 6.22, 51.47], [-8.09, 3.54, 51.36], [-8.08, 7.67, 51.65], [-13.68, 6.25, 50.15], [-9.63, 0.83, 50.14], [-13.14, 2.09, 49.18], [-10.18, 5.0, 49.17], [-8.08, 5.03, 47.72], [-8.09, 2.06, 47.72], [-11.66, 7.67, 47.71], [-11.65, 3.54, 47.72], [-10.18, 2.1, 46.24], [-13.13, 4.98, 46.23], [-9.56, 6.23, 45.44], [-13.76, 0.86, 45.43], [-11.65, 0.9, 43.95], [-11.66, 6.19, 43.96], [-8.09, 3.54, 43.95], [-8.08, 7.67, 43.96], [-13.76, 6.23, 42.47], [-9.56, 0.85, 42.47], [-13.13, 2.1, 41.67], [-10.18, 4.99, 41.67], [-8.08, 5.03, 40.19], [-8.09, 2.06, 40.19], [-11.66, 7.67, 40.19], [-11.65, 3.54, 40.19], [-10.18, 2.1, 38.71], [-13.13, 4.98, 38.71], [-9.56, 6.23, 37.91], [-13.76, 0.86, 37.9], [-11.58, 0.94, 36.51], [-11.71, 6.22, 36.55], [-8.09, 3.54, 36.43], [-8.08, 7.67, 36.41], [-13.75, 6.18, 35.01], [-9.53, 0.93, 34.92], [-13.1, 2.33, 34.1], [-10.0, 4.99, 33.58], [-0.98, 5.09, 32.79], [-0.9, 2.09, 32.73], [-11.75, 7.76, 32.99], [-11.83, 3.67, 32.32], [-10.61, 1.84, 30.96], [-13.38, 5.5, 31.19]], "relaxed_positions_A": [[-9.53, 8.25, 7.45], [-7.15, 1.37, 8.1], [-9.53, 2.75, 9.19], [-7.14, 1.37, 11.08], [-9.53, 2.75, 12.08], [-9.53, 0.0, 13.05], [-9.53, 2.75, 15.0], [-9.53, 0.0, 15.97], [-7.15, 1.38, 16.94], [-9.53, 0.0, 18.89], [-7.15, 1.38, 19.86], [-9.53, 2.75, 20.83], [-7.15, 1.38, 22.78], [-9.53, 2.75, 23.75], [-9.52, 8.24, 24.75], [-9.55, 2.72, 26.64], [-9.51, 8.2, 27.72], [-7.15, 1.37, 28.41], [-11.91, 4.13, 7.45], [-9.53, 5.5, 8.1], [-11.91, 6.87, 9.19], [-9.53, 5.5, 11.08], [-11.91, 6.88, 12.08], [-11.91, 4.13, 13.05], [-11.91, 6.88, 15.0], [-11.91, 4.13, 15.97], [-9.53, 5.5, 16.94], [-11.91, 4.13, 18.89], [-9.53, 5.5, 19.86], [-11.91, 6.88, 20.83], [-9.53, 5.5, 22.78], [-11.91, 6.88, 23.75], [-11.91, 4.13, 24.73], [-11.95, 6.88, 26.71], [-11.9, 4.12, 27.61], [-9.53, 5.44, 28.39], [-4.76, 8.25, 7.45], [-2.38, 1.37, 8.1], [-4.76, 2.75, 9.19], [-2.38, 1.37, 11.08], [-4.76, 2.75, 12.08], [-4.76, 0.0, 13.05], [-4.76, 2.75, 15.0], [-4.76, 0.0, 15.97], [-2.38, 1.38, 16.94], [-4.76, 0.0, 18.89], [-2.38, 1.38, 19.86], [-4.76, 2.75, 20.83], [-2.38, 1.38, 22.78], [-4.76, 2.75, 23.75], [-4.76, 8.25, 24.79], [-4.73, 2.74, 26.7], [-4.76, 8.23, 27.76], [-2.39, 1.45, 28.63], [-7.14, 4.13, 7.45], [-4.76, 5.5, 8.1], [-7.14, 6.87, 9.19], [-4.76, 5.5, 11.08], [-7.15, 6.88, 12.08], [-7.15, 4.13, 13.05], [-7.15, 6.88, 15.0], [-7.15, 4.13, 15.97], [-4.76, 5.5, 16.94], [-7.15, 4.13, 18.89], [-4.76, 5.5, 19.86], [-7.15, 6.88, 20.83], [-4.76, 5.5, 22.78], [-7.15, 6.88, 23.75], [-7.15, 4.11, 24.73], [-7.11, 6.85, 26.69], [-7.17, 4.08, 27.63], [-4.8, 5.45, 28.55], [-14.29, 8.25, 7.45], [-11.91, 1.37, 8.1], [-14.29, 2.75, 9.19], [-11.91, 1.37, 11.08], [0.0, 2.75, 12.08], [0.0, 0.0, 13.05], [0.0, 2.75, 15.0], [0.0, 0.0, 15.97], [-11.91, 1.38, 16.94], [0.0, 0.0, 18.89], [-11.91, 1.38, 19.86], [0.0, 2.75, 20.83], [-11.91, 1.38, 22.78], [0.0, 2.75, 23.75], [-0.0, 0.01, 24.82], [-0.01, 2.75, 26.72], [-14.27, 0.01, 27.84], [-11.85, 1.43, 28.56], [-2.38, 4.13, 7.45], [-0.0, 5.5, 8.1], [-2.38, 6.87, 9.19], [-14.29, 5.5, 11.08], [-2.38, 6.88, 12.08], [-2.38, 4.13, 13.05], [-2.38, 6.88, 15.0], [-2.38, 4.13, 15.97], [0.0, 5.5, 16.94], [-2.38, 4.13, 18.89], [0.0, 5.5, 19.86], [-2.38, 6.88, 20.83], [0.0, 5.5, 22.78], [-2.38, 6.88, 23.75], [-2.38, 4.15, 24.79], [-2.35, 6.89, 26.75], [-2.37, 4.17, 27.71], [-14.25, 5.45, 28.65], [-2.34, 6.08, 52.99], [-6.68, 1.02, 52.98], [-4.67, 0.87, 51.43], [-4.34, 6.23, 51.43], [-0.95, 3.55, 51.32], [-0.94, 7.67, 51.61], [-6.54, 6.26, 50.11], [-2.49, 0.83, 50.1], [-5.99, 2.09, 49.14], [-3.03, 5.01, 49.13], [-0.94, 5.03, 47.68], [-0.94, 2.07, 47.68], [-4.52, 7.67, 47.67], [-4.51, 3.55, 47.68], [-3.04, 2.1, 46.2], [-5.99, 4.98, 46.19], [-2.41, 6.23, 45.39], [-6.61, 0.87, 45.39], [-4.51, 0.9, 43.91], [-4.52, 6.19, 43.91], [-0.94, 3.55, 43.91], [-0.94, 7.67, 43.92], [-6.61, 6.23, 42.43], [-2.41, 0.86, 42.43], [-5.99, 2.11, 41.63], [-3.04, 4.99, 41.63], [-0.94, 5.03, 40.15], [-0.94, 2.07, 40.15], [-4.52, 7.67, 40.15], [-4.51, 3.55, 40.15], [-3.04, 2.1, 38.67], [-5.99, 4.98, 38.66], [-2.41, 6.23, 37.87], [-6.61, 0.87, 37.86], [-4.5, 0.87, 36.45], [-4.54, 6.13, 36.41], [-0.93, 3.55, 36.41], [-0.94, 7.68, 36.4], [-6.64, 6.18, 34.92], [-2.43, 0.89, 34.97], [-6.22, 2.02, 33.69], [-3.09, 4.82, 34.17], [-7.91, 4.96, 32.28], [-8.36, 2.03, 32.31], [-4.47, 7.57, 32.84], [-4.39, 3.39, 32.39], [-2.78, 1.59, 31.21], [-5.71, 5.19, 31.03], [-9.49, 6.08, 52.99], [-13.83, 1.02, 52.98], [-11.82, 0.87, 51.43], [-11.49, 6.23, 51.43], [-8.09, 3.55, 51.32], [-8.09, 7.67, 51.61], [-13.69, 6.26, 50.11], [-9.63, 0.83, 50.1], [-13.14, 2.09, 49.14], [-10.18, 5.01, 49.13], [-8.08, 5.03, 47.68], [-8.09, 2.07, 47.68], [-11.66, 7.67, 47.67], [-11.66, 3.55, 47.68], [-10.19, 2.1, 46.2], [-13.13, 4.98, 46.19], [-9.56, 6.23, 45.39], [-13.76, 0.87, 45.39], [-11.66, 0.9, 43.91], [-11.66, 6.19, 43.91], [-8.09, 3.55, 43.91], [-8.08, 7.67, 43.92], [-13.76, 6.23, 42.43], [-9.56, 0.86, 42.43], [-13.13, 2.11, 41.63], [-10.19, 4.99, 41.63], [-8.08, 5.03, 40.15], [-8.09, 2.07, 40.15], [-11.66, 7.67, 40.15], [-11.66, 3.55, 40.15], [-10.19, 2.1, 38.67], [-13.13, 4.98, 38.66], [-9.56, 6.23, 37.87], [-13.76, 0.87, 37.86], [-11.65, 0.96, 36.4], [-11.66, 6.22, 36.44], [-8.1, 3.54, 36.29], [-8.09, 7.67, 36.37], [-13.73, 6.22, 34.97], [-9.56, 0.9, 34.91], [-13.05, 2.3, 34.1], [-10.03, 5.05, 33.65], [-1.02, 5.08, 32.77], [-0.84, 2.08, 32.73], [-11.73, 7.78, 32.8], [-11.79, 3.67, 32.25], [-10.46, 1.87, 30.85], [-13.44, 5.5, 31.16]], "largest_force_eV_per_A": 0.046}, "notes_on_the_results": {"warnings": ["r²SCAN all but closes Mg₂Sn's gap, so its edges are less sure.", "In r²SCAN's narrower gaps the two crystals' bands overlap, so charge that passes between them may make the offsets too small."]}, "run_times": ["structure search with the learned potential PET-MAD and D3 (204 atoms): 189 s on 16 vCPUs (Intel Xeon).", "r²SCAN+rVV10 potentials and edges of a bulk crystal in our DFT code, 2 runs (3 to 8 atoms): 4 to 8 s each on 16 vCPUs (AMD EPYC).", "HSE06 band edges of a bulk crystal in our DFT code, 2 runs (3 to 8 atoms): 6 to 16 s each on 16 vCPUs (AMD EPYC).", "r²SCAN+rVV10 relaxation of a slab in our DFT code, 3 runs (96 to 204 atoms): 172 to 2,017 s each on 16 vCPUs (Intel Xeon).", "r²SCAN+rVV10 single point of a slab in our DFT code, 3 runs (96 to 204 atoms): 194 to 1,323 s each on 16 vCPUs (Intel Xeon)."]}